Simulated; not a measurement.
{"property": "nucleation of a metal on a surface: a small cluster, flat against heaped", "metal": "In", "atoms": 2, "substrate": "bare Ge(100), with buckled dimers (p(2×2))", "series": ["In clusters on bare Ge(100), with buckled dimers (p(2×2)), by the number of atoms", "Clusters of 2 atoms on bare Ge(100), with buckled dimers (p(2×2)), by the metal", "Clusters of 2 In atoms, by the substrate"], "slab": "The slab was cut from the bulk crystal, with 7 atomic layers and an H-capped back. The lowest 2 layers and their H are held. Its cell has 72 atoms. The p(2×2) buckling stands in for the real face's closely related c(4×2).", "method": "Plane-wave PAW DFT, with a dipole correction, a 2×2 k-mesh shifted off Γ and 0.03 eV of Gaussian smearing, from which the energies are extrapolated to none. r²SCAN+rVV10 (cutoff 510 eV) chose the structures. PBEsol (510 eV) and rev-vdW-DF2 (510 eV) relaxed those again wherever they give a value, with no wider search. All are on r²SCAN+rVV10's lattice. HSE06+D3(BJ) (510 eV) gives single points on r²SCAN+rVV10's structures. In the DFT code each final energy had a search for lower electronic states with collinear spins, which doesn't try every magnetic order. There is no spin–orbit, zero-point or thermal term, and no vibrations were calculated. The free atom is in each method's lowest state, which needn't be the real atom's.", "search": "The learned potentials PET-MAD-S v1.6.0 and PET-OMat-S v1.0.0 (with D3) and a third one relaxed 350 random, grown and altered starts, and any that split or came within 4.3 Å of its periodic image was dropped. r²SCAN+rVV10 at 450 eV on a 1×1 k-mesh shifted off Γ began to relax 7 of their low structures, and went on with 2, of which 1 had the full settings. A potential also chose some of the relaxations' steps, but every structure here ends on DFT's own forces (at most 0.06 eV/Å, or 0.08 in the other relaxed methods). In rev-vdW-DF2 the lone adatom is a lower one, at another site or spin than the one that is printed, from a separate search for its diffusion in the same cell. The clusters had no such search, so that is left out of the agreement on the binding's sign.", "definitions": "A cluster is heaped if an atom sits on top of others, or stands over 1.2 Å above one and clearly further from the slab, so an upright one counts. Any other is called flat, and can be tilted, puckered or even three-dimensional. Either may be a saddle. One under which a bond of the slab has parted counts apart, as reacted. Reactions, alloying and defects weren't searched for. But for their difference, the energies are of the lower of flat and heaped, and a positive binding is a gain.", "known_errors": "This method missed our own marks against measurements. In r²SCAN+rVV10, dimers' binding on metals had a median error of 47% (0.09 eV; always guessing the measured median gives 34%), too strong in 6 of 14, with the right sign in 10 of 11 changes over 0.1 eV. Lone atoms' binding, nearly all on metals, had a median error of 26% (0.53 eV; always guessing the measured median gives 15%), too strong in 21 of 26, with the right sign in 48 of 62 changes over 0.1 eV. Whether the flat cluster of six is the lower gave the observed wetting in 50 of 59 pairs, and wrongly said 'wets' in 9 and 'does not wet' in 0, while guessing that metals alone are wetted gets 50. No nitride, silica or passivated face was among these. A search of twice the effort from another seed, on 25 random pairs of this sort, ended over 0.1 eV lower for 8 of 129 structures and as much higher for 1 (by at most 1.2 eV, or 11% of that one's binding against free atoms). It found 6 forms that the first hadn't, and missed 3. With a denser mesh (and a metal one layer thicker) or a wider sheet, the binding per atom of 12 clusters of four against free atoms moved by at most 0.09 eV (2%). Heaped less flat moved by at most 0.11 eV (10% of its mean size), but for one case whose new search missed the lowest heap, by 2.0 eV.", "doubts": ["Some of these results are doubtful; see the notes after them."], "energies_eV": {"binding per atom, against lone adatoms": {"r²SCAN+rVV10": 0.33, "PBEsol": 0.24, "rev-vdW-DF2": 0.09, "HSE06+D3(BJ)": 0.35}, "binding of the last atom, against a lone adatom": {"r²SCAN+rVV10": 0.67, "PBEsol": 0.48, "rev-vdW-DF2": 0.19, "HSE06+D3(BJ)": 0.71}, "binding per atom, against free atoms": {"r²SCAN+rVV10": 2.86, "PBEsol": 2.82, "rev-vdW-DF2": 2.54, "HSE06+D3(BJ)": 2.79}}, "agreement_on_the_sign": {"binding per atom, against lone adatoms": "all 3 methods agree"}, "forms_not_found": {"heaped": "The potentials' search gave no heaped structure, so DFT tried none."}, "structures_in_r²SCAN+rVV10": {"surface_cell_ang": [[11.31, 0.0], [0.0, 11.31]], "flat": {"shape": "a line", "raised_atoms": 0, "distances_between_neighbours_ang": [2.92], "each_atom's_nearest_in_the_slab_ang": ["Ge 2.70, Ge 2.76, Ge 3.01", "Ge 2.70, Ge 2.76, Ge 3.01"], "heights_over_the_clean_slab's_highest_atom_but_H_ang": [1.1, 1.1], "largest_move_of_a_slab_atom_but_H_ang": 1.01, "bader_charge_e": 0.69, "atoms'_Hirshfeld_moments_muB": [0.0, 0.0], "moment_of_the_cell_muB": 0.0, "highest_filled_and_lowest_empty_level_on_the_mesh_from_the_vacuum_eV": [-4.61, -4.0], "binding_within_the_cluster_lifted_off_and_frozen_eV": 1.4, "binding_of_that_frozen_cluster_to_the_slab_eV": 4.33, "distance_to_its_periodic_image_ang": 9.5, "atoms_from_its_middle_ang": ["In -1.03 1.03 0.00", "In 1.03 -1.03 0.00"], "nearest_slab_atoms_ang": ["Ge 0.77 -3.32 -1.42", "Ge -3.32 0.77 -1.41", "Ge -0.41 3.29 -1.47", "Ge 3.29 -0.41 -1.47", "Ge 1.54 -1.46 -2.94", "Ge -1.46 1.54 -2.93"]}}, "states_in_HSE06+D3(BJ)": {"flat": {"moment_of_the_cell_muB": 0.0, "highest_filled_and_lowest_empty_level_on_the_mesh_from_the_vacuum_eV": [-4.65, -3.76]}, "clean slab": {"band_edges_from_the_vacuum_on_a_2x2_mesh_through_Gamma_eV": [-5.05, -4.41]}}, "lone_adatom": {"binding_against_the_free_atom_eV": {"r²SCAN+rVV10": 2.53, "PBEsol": 2.58, "rev-vdW-DF2": 2.44, "HSE06+D3(BJ)": 2.43}, "in_r²SCAN+rVV10": {"each_atom's_nearest_in_the_slab_ang": ["Ge 2.74, Ge 2.77, Ge 3.12"], "heights_over_the_clean_slab's_highest_atom_but_H_ang": [1.28], "largest_move_of_a_slab_atom_but_H_ang": 0.48, "bader_charge_e": 0.43, "atoms'_Hirshfeld_moments_muB": [0.0], "moment_of_the_cell_muB": 1.0, "highest_filled_and_lowest_empty_level_on_the_mesh_from_the_vacuum_eV": [-4.59, -4.15]}}, "free_atom's_unpaired_electrons": {"r²SCAN+rVV10": 1.0, "PBEsol": 1.0, "rev-vdW-DF2": 1.0, "HSE06+D3(BJ)": 1.0}, "clean_slab_in_r²SCAN+rVV10": {"band_edges_from_the_vacuum_on_a_2x2_mesh_through_Gamma_eV": [-4.95, -4.65]}, "notes_on_the_results": {"doubts": ["Under the flat cluster, a slab atom over 4.5 Å away moved by 1.0 Å, so its energy may include a change of the surface itself."]}, "run_times": ["relaxations with a learned potential, and not DFT, 5 runs (73 to 74 atoms): 1 to 10 s each on one shared H100.", "search for a cluster's structures on the learned potential PET-MAD-S v1.6.0, 2 runs (73 to 74 atoms): 124 to 342 s each on 8 vCPUs (AMD EPYC, Intel Xeon).", "search for a cluster's structures on the learned potential PET-OMat-S v1.0.0, 2 runs (73 to 74 atoms): 80 to 246 s each on 8 vCPUs (AMD EPYC, Intel Xeon).", "r²SCAN+rVV10 points of a first look at a cluster, in the DFT code, 9 runs (73 to 74 atoms): 10 to 17 s each on one H100.", "r²SCAN+rVV10 points of a first look at a cluster (first steps chosen on PET-MAD-S v1.6.0, corrected to them), in the DFT code, 4 runs (73 to 74 atoms): 17 to 31 s each on one H100.", "r²SCAN+rVV10 points that relax a cluster (first steps chosen on PET-MAD-S v1.6.0, corrected to them), in the DFT code, 2 runs (73 to 74 atoms): 22 to 31 s each on one H100.", "r²SCAN+rVV10 points that relax a cluster, with the search for lower states (first steps chosen on PET-MAD-S v1.6.0, corrected to them), in the DFT code (74 atoms): 44 s on one H100.", "PBEsol points that relax a cluster, with the search for lower states (first steps chosen on PET-MAD-S v1.6.0, corrected to them), in the DFT code (74 atoms): 31 s on one H100.", "rev-vdW-DF2 points that relax a cluster, with the search for lower states (first steps chosen on PET-MAD-S v1.6.0, corrected to them), in the DFT code (74 atoms): 26 s on one H100.", "HSE06+D3(BJ) single point of a cluster on its slab, with the search for lower states, in the DFT code, 2 runs (73 to 74 atoms): 39 to 44 s each on one H100.", "r²SCAN+rVV10 single points of a cluster lifted off its slab, with the search for lower states, in the DFT code (2 atoms): 15 s on one H100.", "r²SCAN+rVV10 relaxation of a clean slab (72 atoms): 172 s on 16 vCPUs (AMD EPYC).", "test of whether clusters break a slab's bonds, on the learned potential PET-MAD-S v1.6.0 (76 atoms): 148 s on 4 vCPUs (AMD EPYC).", "test of whether clusters break a slab's bonds, on the learned potential PET-OMat-S v1.0.0 (76 atoms): 116 s on 4 vCPUs (AMD EPYC).", "drawing of a cluster's random starts, 14 runs (73 to 78 atoms): 2 to 4 s each on 4 vCPUs (AMD EPYC, Intel Xeon).", "r²SCAN+rVV10 points of a first look at a cluster (first steps chosen on PET-OMat-S v1.0.0, corrected to them), in the DFT code, 2 runs (73 atoms): 17 to 24 s each on one H100.", "r²SCAN+rVV10 points that relax a cluster, with the search for lower states, in the DFT code, 2 runs (73 atoms): 22 to 32 s each on one H100.", "PBEsol relaxation of a clean slab, 2 runs (72 atoms): 30 to 645 s each on 16 vCPUs (AMD EPYC, Intel Xeon).", "PBEsol points that relax a cluster, with the search for lower states, in the DFT code (73 atoms): 28 s on one H100.", "rev-vdW-DF2 relaxation of a clean slab, 2 runs (72 atoms): 38 to 236 s each on 16 vCPUs (AMD EPYC).", "rev-vdW-DF2 points that relax a cluster, with the search for lower states, in the DFT code (73 atoms): 36 s on one H100.", "r²SCAN+rVV10 single point of a clean slab, with the search for lower states, in the DFT code (72 atoms): 139 s on 16 vCPUs (AMD EPYC).", "r²SCAN+rVV10 states of a free atom in the DFT code (1 atoms): 201 s on 8 vCPUs (AMD EPYC).", "r²SCAN+rVV10 single point of a clean slab, for its band edges, in the DFT code (72 atoms): 9 s on one H200.", "PBEsol single point of a clean slab, with the search for lower states, in the DFT code (72 atoms): 320 s on 16 vCPUs (Intel Xeon).", "PBEsol states of a free atom in the DFT code (1 atoms): 118 s on 8 vCPUs (AMD EPYC).", "rev-vdW-DF2 single point of a clean slab, with the search for lower states, in the DFT code (72 atoms): 114 s on 16 vCPUs (AMD EPYC).", "rev-vdW-DF2 states of a free atom in the DFT code (1 atoms): 142 s on 8 vCPUs (AMD EPYC).", "HSE06+D3(BJ) single point of a clean slab, with the search for lower states, in the DFT code (72 atoms): 42 s on one H200.", "HSE06+D3(BJ) states of a free atom in the DFT code (1 atoms): 234 s on 8 vCPUs (AMD EPYC).", "HSE06+D3(BJ) single point of a clean slab, for its band edges, in the DFT code (72 atoms): 19 s on one H200."]}